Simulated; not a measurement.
{"property": "how strain changes a point defect's energies", "host": "wurtzite AlN", "formula": "AlN", "defect": "S on a site of N paired with an interstitial N", "symbol": "S_N–N_i", "method": "Plane-wave PAW DFT, in a supercell of 300 sites with one k-point at Γ, Gaussian smearing of 0.01 eV and no symmetry, at 0 K and without vibrations, dispersion or spin–orbit coupling. Each charge starts from its own lowest site, structure and spin, which a search of many sites, rebonded shapes and random moves had found in r²SCAN and HSE06, without strain and with an older build. At the charges 0 and +1 the start is instead a lower state that another HSE06 run had found. HSE06 relaxed the atoms to 0.005 eV/Å without strain, and to 0.01 at each strain of the series. DD-r²SCAN and r²SCAN each moved the atoms again, without strain. Each method has its own lattice and elastic constants, and its cutoff's middle is 510 eV in HSE06, 570 eV in DD-r²SCAN and 570 eV in r²SCAN. DD-r²SCAN is a dielectric-dependent global hybrid on r²SCAN, whose 23.6% of exact exchange is the inverse of r²SCAN's optical permittivity. G₀W₀ gives only the slope of the host's gap, on r²SCAN's orbitals and lattice and among 6×6×2 k-points, and warned that its gap or screening isn't converged. Each relaxed cell was searched for lower electronic states, with an open shell's net spin held. A strained one starts from the unstrained structure and magnetic order, so another form may come lower under strain. Dipoles come from the stress less the perfect supercell's, averaged over the defect's own symmetry. Charged formation energies have Kumagai and Oba's correction, with r²SCAN's static permittivity and its slope in the strain. Their dipoles take the band edge's own slope, in place of the program's estimated offset.", "known_error": "Against measurements, and as a share of their mean size, HSE06 missed the volumes of 12 dopants in Si, Ge, GaAs and diamond by 20% on average, the pressure shifts of 16 levels in Si, Ge, GaAs and InP by 19%, and the traceless dipoles of 6 defects in Si and diamond by 26%, with every clear sign right. Most of those levels' shifts are largely the band's own. No other host was checked, and so no oxide or nitride.", "definitions": "Strain and stress are positive in tension. The conventional cell's a lies along x and its b in the plane of x and y, and tensors are listed as xx, yy, zz, yz, xz and xy. The elastic dipole is minus the formation energy's slope in the strain, with the atoms' chemical potentials fixed. The relaxation volume is that energy's slope in the pressure, where 1 Å³ is 6.24 meV/GPa. It's the crystal's change of volume at a fixed number of sites. An atom's listed neighbours are only its nearest, and may leave out bonds that are over about a tenth longer. A charged defect's values depend on where its electrons go, and have the Fermi level tied to the valence band's top unless they name the conduction band. Where a strain splits either edge, dipoles and slopes take its mean, while the series takes the highest valence state and the lowest conduction one. Under biaxial strain the crystal is a film on the named plane with a free face, and under uniaxial stress a bar along the named direction with free sides, both by linear elasticity. Slopes are for the printed orientation under each equivalent plane or direction. The series takes at each sign the one that lowers the energy most, as if the defect could turn. Each charge is oriented and turned by itself, so the difference of two charges' printed slopes needn't be a level's. The values hold only for the printed form and its copies under the host's symmetry. Any form on an unlike site or along an unlike bond (basal instead of along c, or the reverse) wasn't strained, though it can lie close in energy and have slopes of the other sign.", "notes": ["At the charge +1 the two parts aren't bonded to each other, but lie on opposite sides of one Al.", "At the charge 0 the two parts aren't bonded to each other, but lie on opposite sides of one Al.", "By the search and further runs it can also take the charge -2, +2 and +4, at which it wasn't strained.", "In HSE06 a first series tipped the charge +1 into a form that is 0.24 eV lower even without strain, and all its values are for that form."], "host_crystal": {"space_group": "P6_3mc", "a_b_c_Å": {"HSE06": [3.105, 3.105, 4.968], "DD-r²SCAN": [3.094, 3.094, 4.951], "r²SCAN": [3.107, 3.107, 4.979]}, "volume_per_atom_Å3": {"HSE06": 10.37, "DD-r²SCAN": 10.26, "r²SCAN": 10.41}, "bulk_modulus_GPa": {"HSE06": 212, "DD-r²SCAN": 220, "r²SCAN": 210}, "elastic_constants_in_HSE06_GPa": {"C11": 406, "C12": 140, "C13": 110, "C33": 381, "C44": 123, "C66": 133}, "band_gap_eV": {"HSE06": 5.62, "DD-r²SCAN": 6.79, "r²SCAN": 4.91}, "gap_under_pressure_meV_per_GPa": {"HSE06": 43.7, "DD-r²SCAN": 43.8, "r²SCAN": 42.1, "G₀W₀": 47.5}, "dipole_to_add_per_unit_charge_for_the_conduction_band_in_HSE06_eV": [12.2, 12.2, 4.4, 0.0, 0.0, 0.0]}, "states": [{"charge": 1, "net_spin_μB": 1, "structure_in_HSE06": {"point_group_within_0.04_Å": "m", "in_words": "One S has 4 Al at 2.21 to 2.34 Å, and lies on a site of N, which in the perfect crystal has 4 neighbours at a mean 1.89 Å. One N has 1 N at 1.35 Å and 2 Al at 1.84 Å, and lies 0.66 Å from a site of N, which in the perfect crystal has 4 neighbours at a mean 1.89 Å. One N has 1 N at 1.35 Å and 3 Al at 1.86 to 1.95 Å, and lies 0.71 Å from a site of N, which in the perfect crystal has 4 neighbours at a mean 1.89 Å. The host's other largest moves are Al by 0.57 Å and Al by 0.32 Å. The largest moments, in μB, are 0.53 on N and 0.20 on N.", "nearest_atoms_Å": ["N -0.42 -0.24 -2.08", "N 0.38 0.22 -1.09", "S 0.04 0.02 3.17", "Al -1.79 -1.03 -1.15", "Al -0.03 -0.01 -3.86", "Al 0.12 2.07 -1.02", "Al 1.85 -0.93 -1.02", "Al 0.07 0.04 0.82", "Al -1.74 -1.01 3.96", "Al 0.04 2.08 3.96", "Al 1.82 -1.01 3.96"]}, "Bader_charges_and_volumes_in_HSE06": "S -1.70 e and 23.0 Å³; N -1.11 e and 11.7 Å³; N -1.50 e and 11.9 Å³; the perfect host's Al +2.48 e and 3.7 Å³; the perfect host's N -2.48 e and 17.0 Å³", "elastic_dipole_eV": {"HSE06": [30.9, 26.4, 35.7, 1.7, 3.0, 3.9], "DD-r²SCAN": [32.0, 27.3, 37.0, 1.8, 3.2, 4.1], "r²SCAN": [31.0, 26.5, 35.9, 1.7, 3.0, 3.9]}, "relaxation_volume_Å3": {"HSE06": 23.7, "DD-r²SCAN": 23.6, "r²SCAN": 24.0}, "relaxation_volume_with_the_Fermi_level_at_the_conduction_band_Å3": {"HSE06": 30.7, "DD-r²SCAN": 30.6, "r²SCAN": 30.8}, "slopes_of_the_formation_energy": {"meV_per_%_of_biaxial_strain": {"(0 0 1)": {"HSE06": -367, "DD-r²SCAN": -384, "r²SCAN": -377}}, "meV_per_%_of_strain_under_uniaxial_stress": {"[1 0 0], [1 1 0]": {"HSE06": -160, "DD-r²SCAN": -167, "r²SCAN": -164}, "[0 1 0]": {"HSE06": -72, "DD-r²SCAN": -76, "r²SCAN": -76}}}}, {"charge": 0, "net_spin_μB": 0, "structure_in_HSE06": {"point_group_within_0.1_Å": "1", "in_words": "One S has 4 Al at 2.20 to 2.34 Å, and lies on a site of N, which in the perfect crystal has 4 neighbours at a mean 1.89 Å. One N has 1 N at 1.46 Å and 3 Al at 1.81 to 1.88 Å, and lies 0.70 Å from a site of N, which in the perfect crystal has 4 neighbours at a mean 1.89 Å. One N has 1 N at 1.46 Å, 2 Al at 1.75 to 1.85 Å and 1 Al at 2.00 Å, and lies 0.81 Å from a site of N, which in the perfect crystal has 4 neighbours at a mean 1.89 Å. The host's other largest moves are Al by 0.56 Å and Al by 0.36 Å.", "nearest_atoms_Å": ["N -0.06 -0.54 -2.09", "N 0.08 0.46 -1.04", "S -0.02 0.08 3.12", "Al -0.01 2.21 -1.05", "Al -0.02 -0.02 -3.83", "Al -1.62 -0.94 -1.20", "Al -0.01 0.14 0.78", "Al 1.55 -0.89 -1.19", "Al -1.80 -0.97 3.90", "Al -0.02 2.14 3.90", "Al 1.76 -0.97 3.90"]}, "Bader_charges_and_volumes_in_HSE06": "S -1.71 e and 22.9 Å³; N -1.65 e and 12.4 Å³; N -1.71 e and 12.3 Å³", "elastic_dipole_eV": {"HSE06": [24.2, 36.3, 30.0, 3.1, 0.4, 0.6], "DD-r²SCAN": [24.6, 37.2, 31.4, 3.1, 0.0, 0.0], "r²SCAN": [23.7, 36.0, 30.3, 2.9, 0.0, 0.0]}, "relaxation_volume_Å3": {"HSE06": 22.8, "DD-r²SCAN": 22.6, "r²SCAN": 23.0}, "slopes_of_the_formation_energy": {"meV_per_%_of_biaxial_strain": {"(0 0 1)": {"HSE06": -431, "DD-r²SCAN": -440, "r²SCAN": -430}}, "meV_per_%_of_strain_under_uniaxial_stress": {"[1 0 0]": {"HSE06": -75, "DD-r²SCAN": -75, "r²SCAN": -74}, "[1 1 0]": {"HSE06": -199, "DD-r²SCAN": -197, "r²SCAN": -193}, "[0 1 0]": {"HSE06": -185, "DD-r²SCAN": -197, "r²SCAN": -193}}}}], "levels": [{"transition": "(+1/0)", "above_the_valence_band_eV": {"HSE06": 2.33, "DD-r²SCAN": 2.86, "r²SCAN": 1.79}, "growth_of_its_distance_from_the_valence_band_meV_per_GPa": {"HSE06": -6, "DD-r²SCAN": -6, "r²SCAN": -7}, "growth_of_its_distance_from_the_conduction_band_meV_per_GPa": {"HSE06": 49, "DD-r²SCAN": 50, "r²SCAN": 49}}], "agreement_of_the_methods": "Each of the defect's volumes and slopes has 3 methods. Of the 12 that aren't close to zero, they agree on every sign, and their range is a median 3% of the largest size. They agree on the order of the charges' volumes.", "series_in_HSE06": {"hydrostatic_pressure": {"volume_change_%": [-1.5, 0.0, 1.5], "pressure_GPa": [3.27, 0.0, -3.08], "band_gap_eV": [5.761, 5.623, 5.485], "charge_+1": {"change_in_formation_energy_meV": [477, 0, -462], "the_same_at_the_conduction_band_meV": [615, 0, -600], "mean_distance_from_S_to_its_4_nearest_Al_Å": [2.23, 2.242, 2.253], "mean_distance_from_N_to_its_1_nearest_N_Å": [1.35, 1.353, 1.356]}, "charge_0": {"change_in_formation_energy_meV": [457, 0, -447], "mean_distance_from_S_to_its_4_nearest_Al_Å": [2.226, 2.239, 2.251], "mean_distance_from_N_to_its_1_nearest_N_Å": [1.454, 1.457, 1.461]}, "(+1/0)_above_the_valence_band_eV": [2.31, 2.33, 2.345]}, "biaxial_strain_on_(0 0 1)": {"strain_%": [-2.0, -1.0, 0.0, 1.0, 2.0], "stress_GPa": [-10.51, -5.05, 0.0, 4.65, 8.92], "volume_change_per_unit_strain": 1.42, "band_gap_eV": [6.014, 5.84, 5.623, 5.405, 5.189], "rise_of_the_valence_top_beyond_its_mean_slope_meV": [28, -2, 0, -4, -15], "charge_+1": {"change_in_formation_energy_meV": [754, 363, 0, -369, -740], "the_same_at_the_conduction_band_meV": [1145, 581, 0, -586, -1173], "mean_distance_from_S_to_its_4_nearest_Al_Å": [2.223, 2.233, 2.242, 2.251, 2.26], "mean_distance_from_N_to_its_1_nearest_N_Å": [1.352, 1.353, 1.353, 1.354, 1.355]}, "charge_0": {"change_in_formation_energy_meV": [833, 421, 0, -442, -890], "mean_distance_from_S_to_its_4_nearest_Al_Å": [2.22, 2.229, 2.239, 2.249, 2.258], "mean_distance_from_N_to_its_1_nearest_N_Å": [1.455, 1.457, 1.457, 1.46, 1.463]}, "(+1/0)_above_the_valence_band_eV": [2.408, 2.387, 2.33, 2.256, 2.18]}, "uniaxial_stress_along_[1 0 0]_unless_another_is_named": {"strain_%": [-1.0, 0.0, 1.0], "stress_GPa": [-3.53, 0.0, 3.35], "volume_change_per_unit_strain": 0.51, "band_gap_eV": [5.698, 5.623, 5.544], "charge_+1": {"direction": ["[0 1 0]", null, "[1 0 0]"], "change_in_formation_energy_meV": [68, 0, -165], "the_same_at_the_conduction_band_meV": [143, 0, -243], "mean_distance_from_S_to_its_4_nearest_Al_Å": [2.239, 2.242, 2.245], "mean_distance_from_N_to_its_1_nearest_N_Å": [1.352, 1.353, 1.353]}, "charge_0": {"direction": ["[1 0 0]", null, "[1 1 0]"], "change_in_formation_energy_meV": [68, 0, -204], "mean_distance_from_S_to_its_4_nearest_Al_Å": [2.235, 2.239, 2.243], "mean_distance_from_N_to_its_1_nearest_N_Å": [1.456, 1.457, 1.457]}, "(+1/0)_above_the_valence_band_eV": [2.33, 2.33, 2.29]}}, "run_times": ["HSE06 relaxation and search for lower states of the perfect supercell, in the DFT code (300 atoms): 30 s on one H100.", "HSE06 relaxation and search for lower states, in the DFT code, 3 runs (301 atoms): 35 to 55 s each on one H100.", "HSE06 relaxations and searches for lower states under strain of the perfect supercell, in the DFT code, 5 runs (300 atoms): 50 to 97 s each on one H200.", "HSE06 relaxations and searches for lower states under strain, in the DFT code, 3 runs (301 atoms): 191 to 247 s each on one H100.", "DD-r²SCAN relaxation and search for lower states of the perfect supercell, in the DFT code (300 atoms): 43 s on one H200.", "DD-r²SCAN relaxation and search for lower states, in the DFT code, 2 runs (301 atoms): 40 to 51 s each on one H100.", "r²SCAN relaxation and search for lower states of the perfect supercell, in the DFT code (300 atoms): 66 s on 16 vCPUs (AMD EPYC).", "r²SCAN relaxation and search for lower states, in the DFT code, 2 runs (301 atoms): 275 to 290 s each on 16 vCPUs (AMD EPYC 9755)."]}